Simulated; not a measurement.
{"subject": "Diffusion of F as an interstitial along the Σ5 (210)[001] symmetric tilt boundary of NiSi2 (fluorite)", "series": ["Interstitials diffusing along the Σ5 (210)[001] symmetric tilt boundary of NiSi2 (fluorite), in which the moving element changes", "Diffusion of F as an interstitial along grain boundaries of NiSi2 (fluorite), in which the boundary changes"], "method": "Plane-wave PAW r²SCAN, at a cutoff of 570 eV, with no spin–orbit coupling, zero-point energy, tunnelling or entropy. The periodic cell has 252 sites and one defect, 10.8 Å from its images. Its size is fixed, as are the atoms at its second boundary, 12.9 Å away. The perfect crystal's cell has 96 sites, and meshes that are about as dense. A learned potential proposed the defect's forms and the hops between them, some of several atoms at once, within about 4.5 Å of the boundary. An optimiser of ours then relaxed on r²SCAN's forces the forms that might be lowest, and the forms and saddles of the lowest routes, aiming at 0.03 eV/Å, on 3 k-points and with a Gaussian smearing of 0.25 eV. Those runs had no spin. Hops in which atoms pass from site to site in a ring round the cell, or that take an antisite about half its width from the rest of the defect, were left out. Each relaxed hop was traced from end to end, in steps that move no atom by more than about 1 Å, so a short one may have no points but its ends and its top. No frequencies were calculated. Each energy is a single point on 19 k-points, with a search for lower electronic states, extrapolated from a smearing of 0.15 eV. There the program solves a few k-points and interpolates to the rest, and the search's trials take a coarser mesh. The other methods are such single points on r²SCAN's deciding structures, on 19 k-points, scaled to their own volume of NiSi2: PBEsol (510 eV, lengths × 1.0007) and RPBE (510 eV, lengths × 1.0174). Lengths, charges and moments are r²SCAN's. A route is a chain of hops that carries F on without end, at least partly along the named direction, and its migration barrier is its highest point over that defect's lowest form. Each migration barrier counts from the lowest state in its own cell, so where the boundary binds the mover it can have a higher one than the crystal and still carry more.", "known_errors": "In random cases without a gap, a second search, twice as hard and on another potential, changed the easiest direction's value by 0.03 eV on average (2% of the mean value), and by over 0.1 eV in 4 of 32, and the other direction's by 0.02 eV on average (1% of the mean value), and by over 0.1 eV in 3 of 32. In tests, mostly of metals' grain boundaries, a new search in a cell of about twice the area changed the easiest direction's value by 0.15 eV on average (8% of the mean value), and by over 0.1 eV in 7 of 12, and the other direction's by 0.13 eV on average (6% of the mean value), and by over 0.1 eV in 3 of 11. One ordered boundary or interface at 0 K isn't a real one, which is more disordered and has many routes. ", "lab_check": "Too few measurements could be compared to pass or fail our migration barriers in conducting compounds. The mean error of r²SCAN was 1.56 eV for 3 loosely measured activation energies of guests in films of TiN (205% of their size, with all of ours too high). Such measurements disagree widely, and a film may have open gaps between its grains.", "clean_boundary": {"method": "r²SCAN", "crystal": "fluorite", "sigma": 5, "disorientation_deg": 36.87, "energy_J_m2": 0.953, "excess_volume_A": 0.22, "roomiest_hole_radius_A": 2.45, "roomiest_hole_radius_in_the_bulk_A": 2.33, "repeat_in_coincidence_cells": 2, "found_by": "A search of 6,243 trials on interatomic potentials, ranked by the learned PET-MAD, varied the grains' slide, the boundary's number of atoms and its repeat, at the crystal's composition. r²SCAN relaxed the lowest candidates, and this is the lowest of those that ended soundly, or the simplest that ties with it. Another form lies within 3% of its energy.", "parted_faces": "That work of separation is to the faces that its cut leaves. "}, "doubts": ["Some of these results are doubtful; see the notes after them."], "in_the_perfect_crystal": [{"defect": "F as an interstitial", "searched": {"PET-MAD": {"starts": 23, "forms": 2, "paths": 15}, "r²SCAN": {"forms": 2, "paths": 3, "further_tops_looked_at": 4}}, "forms": [{"form": "A", "F": {"neighbours_A": {"Si": [2.35, 2.35, 2.35, 2.35, 2.35, 2.35, 2.35, 2.35], "Ni": [2.76, 2.76, 2.76, 2.76, 2.76, 2.76]}, "next_atom_beyond_those_A": 4.48, "Voronoi_volume_A3": 10.1, "Bader_charge_e": -0.89}, "over_the_lowest_form_eV": {"r²SCAN": 0.0}}, {"form": "B", "F": {"neighbours_A": {"Si": [1.77, 1.78], "Ni": [2.04]}, "next_atom_beyond_those_A": 2.53, "Voronoi_volume_A3": 12.3, "Bader_charge_e": -1.0}, "over_the_lowest_form_eV": {"r²SCAN": 0.82}}], "main_hops": [{"hop": 1, "between_forms": ["B", "B"], "atoms_that_move_A": [["F", 1.96], ["Si", 0.89]], "F_at_the_top": {"neighbours_A": {"Si": [1.74, 1.91], "Ni": [2.16]}, "next_atom_beyond_those_A": 2.5, "Voronoi_volume_A3": 11.3, "Bader_charge_e": -1.0}, "top_over_its_two_ends_eV": {"r²SCAN": [0.15, 0.15]}, "top_over_the_lowest_form_eV": {"r²SCAN": 0.98}}], "lowest_route_in_any_direction": {"hops_in_a_repeat": 2, "repeat_A": 3.8, "highest_hop": 1, "migration_barrier_eV": {"r²SCAN": 0.98, "PBEsol": 1.16, "RPBE": 0.91}}}], "at_the_boundary": [{"defect": "F as an interstitial", "searched": {"PET-MAD": {"starts": 201, "forms": 110, "paths": 445}, "r²SCAN": {"forms": 17, "paths": 14, "further_tops_looked_at": 8}}, "forms": [{"form": "A", "F": {"height_A": 0.15, "neighbours_A": {"Si": [1.63]}, "next_atom_beyond_those_A": 2.8, "Voronoi_volume_A3": 17.8, "Bader_charge_e": -0.94}, "atoms_between_sites": ["F", "Ni", "Si", "Si", "Si"], "host_atoms_well_off_their_sites": 4, "over_the_lowest_form_eV": {"r²SCAN": 0.0}}, {"form": "B", "F": {"height_A": 0.12, "neighbours_A": {"Si": [1.75, 1.88]}, "next_atom_beyond_those_A": 2.86, "Voronoi_volume_A3": 15.9}, "atoms_between_sites": ["F", "Ni", "Si", "Si", "Si", "Si", "Si"], "host_atoms_well_off_their_sites": 5, "over_the_lowest_form_eV": {"r²SCAN": 1.03}}, {"form": "C", "F": {"height_A": 0.22, "neighbours_A": {"Si": [1.73]}, "next_atom_beyond_those_A": 2.43, "Voronoi_volume_A3": 14.6, "Bader_charge_e": -0.93}, "atoms_between_sites": ["F", "Ni", "Si", "Si", "Si"], "host_atoms_well_off_their_sites": 4, "over_the_lowest_form_eV": {"r²SCAN": 1.09}}, {"form": "D", "F": {"height_A": 1.15, "neighbours_A": {"Si": [1.67]}, "next_atom_beyond_those_A": 2.39, "Voronoi_volume_A3": 14.3, "Bader_charge_e": -0.94}, "atoms_between_sites": ["F", "Ni"], "host_atoms_well_off_their_sites": 1, "over_the_lowest_form_eV": {"r²SCAN": 1.5}}, {"form": "E", "F": {"height_A": 0.73, "neighbours_A": {"Si": [1.72]}, "next_atom_beyond_those_A": 2.14, "Voronoi_volume_A3": 13.9, "Bader_charge_e": -0.92}, "atoms_between_sites": ["F", "Ni", "Si", "Si", "Si"], "host_atoms_well_off_their_sites": 4, "over_the_lowest_form_eV": {"r²SCAN": 1.52}}, {"form": "F", "F": {"height_A": 0.11, "neighbours_A": {"Si": [1.64]}, "next_atom_beyond_those_A": 2.52, "Voronoi_volume_A3": 15.3, "Bader_charge_e": -0.93}, "atoms_between_sites": ["F", "Si"], "host_atoms_well_off_their_sites": 1, "over_the_lowest_form_eV": {"r²SCAN": 1.56}}, {"form": "G", "F": {"height_A": 0.19, "neighbours_A": {"Si": [1.69]}, "next_atom_beyond_those_A": 2.5, "Voronoi_volume_A3": 11.4, "Bader_charge_e": -0.95}, "atoms_between_sites": ["F", "Si"], "over_the_lowest_form_eV": {"r²SCAN": 1.64}}, {"form": "H", "F": {"height_A": 0.06, "neighbours_A": {"Si": [1.74, 1.86]}, "next_atom_beyond_those_A": 2.83, "Voronoi_volume_A3": 15.8, "Bader_charge_e": -0.99}, "atoms_between_sites": ["F", "Ni", "Si", "Si", "Si", "Si"], "host_atoms_well_off_their_sites": 5, "over_the_lowest_form_eV": {"r²SCAN": 1.67}}], "main_hops": [{"hop": 1, "between_forms": ["G", "F"], "atoms_that_move_A": [["Si", 1.42], ["F", 1.35], ["Si", 1.03]], "F_at_the_top": {"height_A": 0.2, "neighbours_A": {"Si": [1.71]}, "next_atom_beyond_those_A": 2.51, "Voronoi_volume_A3": 12.5, "Bader_charge_e": -0.94}, "top_over_its_two_ends_eV": {"r²SCAN": [0.14, 0.22]}, "top_over_the_lowest_form_eV": {"r²SCAN": 1.78}}, {"hop": 2, "between_forms": ["B", "C"], "atoms_that_move_A": [["F", 2.13], ["Si", 0.88]], "F_at_the_top": {"height_A": 0.15, "neighbours_A": {"Si": [1.64]}, "next_atom_beyond_those_A": 2.45, "Voronoi_volume_A3": 15.0, "Bader_charge_e": -0.96}, "top_over_its_two_ends_eV": {"r²SCAN": [0.76, 0.71]}, "top_over_the_lowest_form_eV": {"r²SCAN": 1.79}}, {"hop": 3, "between_forms": ["D", "G"], "atoms_that_move_A": [["F", 1.69], ["Ni", 0.96]], "F_at_the_top": {"height_A": 0.71, "neighbours_A": {"Si": [1.8, 2.1]}, "next_atom_beyond_those_A": 2.46, "Voronoi_volume_A3": 13.4, "Bader_charge_e": -0.94}, "top_over_its_two_ends_eV": {"r²SCAN": [0.36, 0.22]}, "top_over_the_lowest_form_eV": {"r²SCAN": 1.86}}, {"hop": 4, "between_forms": ["E", "H"], "atoms_that_move_A": [["F", 1.83], ["Si", 1.1]], "F_at_the_top": {"height_A": 0.63, "neighbours_A": {"Si": [1.67]}, "next_atom_beyond_those_A": 2.46, "Voronoi_volume_A3": 14.0, "Bader_charge_e": -0.95}, "top_over_its_two_ends_eV": {"r²SCAN": [0.49, 0.35]}, "top_over_the_lowest_form_eV": {"r²SCAN": 2.01}}], "lowest_route_along_[001]": {"hops_in_a_repeat": 11, "repeat_A": {"[001]": 2.69, "[1-20]": 6.02}, "highest_hop": 4, "migration_barrier_eV": {"r²SCAN": 2.01, "PBEsol": 1.75, "RPBE": 1.86}}, "lowest_route_along_[1-20]": {"hops_in_a_repeat": 11, "repeat_A": {"[001]": 2.69, "[1-20]": 6.02}, "highest_hop": 4, "migration_barrier_eV": {"r²SCAN": 2.01, "PBEsol": 1.75, "RPBE": 1.86}}}], "result": {"in the perfect crystal": {"migration_barrier_eV": {"r²SCAN": 0.98, "PBEsol": 1.16, "RPBE": 0.91}}, "along [001]": {"migration_barrier_eV": {"r²SCAN": 2.01, "PBEsol": 1.75, "RPBE": 1.86}}, "along [1-20]": {"migration_barrier_eV": {"r²SCAN": 2.01, "PBEsol": 1.75, "RPBE": 1.86}}, "segregation_energy_eV_negative_if_bound": {"r²SCAN": -2.81, "PBEsol": -2.39, "RPBE": -2.71}, "easiest_top_over_the_lowest_state_in_the_perfect_crystal_eV": {"r²SCAN": -0.8, "PBEsol": -0.65, "RPBE": -0.84}, "easiest_direction_less_the_perfect_crystal_eV": {"r²SCAN": 1.03, "PBEsol": 0.59, "RPBE": 0.95}, "agreement": "The methods agree on the sign. In r²SCAN, PBEsol and RPBE the migration barrier is higher along the boundary. They span 0.44 eV, or 43% of the largest.", "with_the_segregation_energy_counted": {"about": "That difference plus the segregation energy is the change in the activation energy of the flux that this defect carries, while it's dilute and in equilibrium with the perfect crystal. A strongly bound one soon fills its sites, and then gains less. Another defect may carry more.", "easiest_direction_less_the_perfect_crystal_eV": {"r²SCAN": -1.78, "PBEsol": -1.8, "RPBE": -1.75}, "agreement": "The methods agree on the sign. In r²SCAN, PBEsol and RPBE that flux has a lower activation energy along the boundary. They span 0.05 eV, or 3% of the largest."}, "log10_rates": {"about": "The common logarithm of (kT/h) exp(−E/kT), per second, with that migration barrier as E. The prefactor is assumed, and entropies and correlation are left out, so it may be off by a few powers of ten. It's for a defect that is already there.", "at_100_C": {"easiest direction": {"r²SCAN": -14.3, "PBEsol": -10.7, "RPBE": -12.2, "spread": 3.6}, "perfect crystal": {"r²SCAN": -0.3, "PBEsol": -2.8, "RPBE": 0.6, "spread": 3.4}}, "at_400_C": {"easiest direction": {"r²SCAN": -1.9, "PBEsol": 0.0, "RPBE": -0.8, "spread": 1.9}, "perfect crystal": {"r²SCAN": 5.8, "PBEsol": 4.5, "RPBE": 6.3, "spread": 1.8}}}}, "structures": {"of": "F as an interstitial, at the boundary, relaxed in r²SCAN", "cell_A": [[10.7722, 0.0, 0.0], [5.3861, 12.0437, 0.0], [0.0, 0.0, 25.7388]], "boundary_at_z_A": 12.87, "symbols": "Ni Si Si Si Si Ni Si Si Si Ni Ni Ni Si Si Si Si Ni Ni Si Si Si Ni Si Si Si Si Ni Si Si Si Ni Ni Ni Si Si Si Si Ni Ni Si Si Si Si Si Si Si Ni Ni Si Si Si Si Ni Ni Si Si Si Si Ni Ni Si Si Si Si Ni Ni Si Si Si Si Ni Ni Si Si Si Si Ni Ni Si Si Si Si Ni Ni Si Si Si Si Ni Ni Si Si Si Ni Si Si Si Si Ni Si Si Si Ni Ni Ni Si Si Si Si Ni Ni Si Si Si Si Ni Ni Si Si Si Si Ni Ni Si Si Si Si Ni Ni Si Si Si Si Ni Ni Si Si Si Si Ni Ni Si Si Si Si Ni Ni Si Si Si Si Ni Ni Si Si Si Si Ni Ni Si Si Si Si Ni Ni Si Si Si Si Ni Ni Si Si Si Si Ni Ni Si Si Si Si Ni Ni Si Si Si Si Ni Ni Si Si Si Si Ni Ni Si Si Si Ni Si Si Si Si Ni Si Si Si Ni Ni Ni Si Si Si Si Ni Ni Si Si Si Si Ni Ni Si Si Si Si Ni Ni Si Si Si Si Ni Ni Si Si Si Si Ni Ni Si Si Si Si Ni Ni Si Si Si Si Ni Ni F", "lowest_form_A": [[2.7, 5.97, 0.09], [1.38, 4.05, 0.1], [4.01, 4.06, 0.12], [-1.51, 4.12, 0.16], [4.1, 9.95, 0.28], [7.93, 6.08, 0.41], [1.2, 1.73, 1.26], [6.46, 7.84, 1.29], [1.62, 7.74, 1.3], [4.0, 7.81, 1.36], [-0.06, 3.63, 1.92], [2.58, 9.78, 1.99], [3.99, 5.5, 23.76], [6.82, 5.53, 23.78], [1.36, 5.6, 23.8], [-1.44, 5.64, 23.81], [2.78, 9.78, 24.13], [-0.1, 3.77, 24.14], [6.92, 7.82, 24.72], [3.88, 7.79, 24.83], [2.76, 2.06, 25.24], [10.78, 11.99, 0.09], [9.46, 10.07, 0.1], [12.09, 10.08, 0.12], [6.57, 10.14, 0.16], [12.18, 15.97, 0.28], [16.01, 12.1, 0.41], [9.27, 7.75, 1.26], [14.54, 13.86, 1.29], [9.7, 13.76, 1.3], [12.08, 13.83, 1.36], [8.02, 9.65, 1.92], [10.65, 15.8, 1.99], [12.07, 11.52, 23.76], [14.9, 11.56, 23.78], [9.44, 11.62, 23.8], [6.64, 11.66, 23.81], [10.86, 15.8, 24.13], [7.97, 9.79, 24.14], [15.0, 13.84, 24.72], [11.96, 13.81, 24.83], [10.84, 8.08, 25.24], [3.98, 5.64, 2.28], [1.36, 5.44, 2.29], [-1.4, 5.47, 2.35], [6.72, 5.47, 2.41], [0.0, 7.23, 3.01], [5.46, 7.24, 3.2], [4.03, 9.02, 3.58], [1.33, 3.01, 3.65], [4.0, 3.03, 3.68], [-1.33, 3.01, 3.73], [2.65, 4.87, 4.13], [5.41, 10.86, 4.18], [1.32, 6.63, 4.81], [-1.32, 6.61, 4.81], [4.02, 6.61, 4.83], [6.78, 6.61, 4.86], [2.68, 8.42, 5.45], [0.04, 2.37, 5.5], [4.02, 4.22, 5.95], [4.05, 10.22, 5.97], [1.35, 4.22, 5.96], [-1.34, 4.19, 5.99], [-0.0, 5.99, 6.62], [5.39, 5.98, 6.6], [6.76, 7.77, 7.21], [1.35, 1.73, 7.26], [4.04, 7.78, 7.2], [1.33, 7.79, 7.21], [5.41, 9.59, 7.74], [2.68, 3.56, 7.71], [-1.32, 5.36, 8.42], [1.34, 5.35, 8.39], [6.73, 5.38, 8.39], [4.0, 5.37, 8.32], [0.06, 1.08, 9.11], [2.66, 7.14, 8.99], [6.76, 8.93, 9.58], [1.38, 2.95, 9.57], [4.03, 8.95, 9.51], [1.38, 8.98, 9.53], [0.04, 4.72, 10.2], [5.28, 4.76, 10.02], [1.41, 6.51, 10.86], [-1.3, 6.56, 10.76], [4.02, 6.52, 10.82], [6.72, 6.42, 10.86], [2.76, 2.33, 11.31], [5.32, 8.36, 11.24], [-1.79, 4.51, 11.9], [1.42, 4.19, 11.96], [1.36, 10.2, 11.94], [2.78, 5.86, 12.76], [4.03, 7.85, 13.07], [1.59, 7.92, 13.07], [4.14, 10.23, 11.93], [1.27, 2.05, 13.15], [-4.08, 4.26, 11.89], [4.16, 10.24, 14.26], [-1.17, 4.31, 14.19], [3.71, 4.25, 14.32], [1.37, 4.19, 14.25], [5.36, 8.39, 14.91], [2.77, 2.17, 14.88], [1.46, 6.3, 15.23], [4.04, 6.56, 15.31], [6.76, 6.59, 15.34], [-1.32, 6.51, 15.42], [5.32, 4.74, 15.92], [-0.04, 4.73, 16.15], [1.36, 2.96, 16.51], [4.01, 9.01, 16.61], [1.38, 8.98, 16.62], [6.72, 8.98, 16.64], [2.71, 7.14, 17.12], [-0.02, 1.12, 17.07], [4.04, 5.36, 17.76], [6.69, 5.41, 17.7], [1.35, 5.4, 17.81], [-1.37, 5.41, 17.81], [2.69, 3.59, 18.4], [5.34, 9.64, 18.41], [1.34, 7.8, 18.92], [1.32, 1.79, 18.88], [4.02, 7.8, 18.92], [6.71, 7.82, 18.93], [5.38, 6.02, 19.52], [-0.0, 6.05, 19.58], [-1.37, 4.26, 20.14], [4.01, 10.27, 20.16], [1.34, 4.24, 20.18], [4.02, 4.23, 20.18], [-0.04, 2.43, 20.64], [2.68, 8.43, 20.67], [6.71, 6.67, 21.31], [4.03, 6.65, 21.32], [-1.35, 6.71, 21.36], [1.32, 6.68, 21.39], [5.38, 10.94, 21.92], [2.68, 4.89, 21.96], [-1.38, 3.08, 22.42], [4.05, 9.07, 22.44], [1.3, 3.08, 22.51], [4.04, 3.04, 22.52], [5.38, 7.28, 23.11], [-0.04, 7.33, 23.14], [12.06, 11.66, 2.28], [9.44, 11.47, 2.31], [6.68, 11.5, 2.35], [14.8, 11.5, 2.41], [8.08, 13.25, 3.02], [13.53, 13.26, 3.21], [12.1, 15.03, 3.58], [9.43, 9.04, 3.63], [12.08, 9.06, 3.67], [6.76, 9.04, 3.72], [10.74, 10.9, 4.15], [13.48, 16.88, 4.18], [9.4, 12.65, 4.83], [6.76, 12.63, 4.83], [12.12, 12.64, 4.87], [14.85, 12.62, 4.88], [10.76, 14.43, 5.47], [8.14, 8.41, 5.47], [12.11, 10.26, 5.97], [12.13, 16.23, 5.98], [9.45, 10.25, 5.99], [6.76, 10.22, 5.99], [8.09, 12.0, 6.65], [13.49, 12.01, 6.66], [14.85, 13.79, 7.28], [9.45, 7.79, 7.23], [12.12, 13.81, 7.26], [9.45, 13.79, 7.25], [13.48, 15.62, 7.77], [10.79, 9.63, 7.77], [6.78, 11.36, 8.45], [9.43, 11.4, 8.44], [14.84, 11.37, 8.43], [12.15, 11.4, 8.44], [8.1, 7.15, 9.01], [10.8, 13.16, 9.08], [14.86, 14.99, 9.56], [9.44, 8.98, 9.57], [12.13, 15.06, 9.65], [9.41, 14.99, 9.51], [8.12, 10.75, 10.28], [13.5, 10.78, 10.24], [9.49, 12.57, 10.89], [6.74, 12.55, 10.99], [12.14, 12.6, 10.9], [14.88, 12.56, 10.92], [10.84, 8.34, 11.29], [13.57, 14.35, 11.3], [6.64, 10.17, 11.93], [9.56, 10.29, 12.0], [9.67, 16.21, 11.97], [10.86, 12.03, 12.85], [12.01, 14.21, 13.02], [9.56, 14.0, 13.11], [14.98, 14.02, 13.07], [9.56, 8.2, 13.18], [5.47, 12.0, 13.2], [12.37, 16.54, 14.12], [6.85, 10.12, 14.23], [11.87, 10.27, 14.3], [9.55, 10.23, 14.28], [13.52, 14.48, 14.82], [10.95, 8.17, 14.89], [9.49, 12.37, 15.21], [12.11, 12.66, 15.18], [14.85, 12.61, 15.22], [6.7, 12.5, 15.27], [13.44, 10.84, 15.87], [8.0, 10.78, 16.08], [9.46, 9.02, 16.48], [12.11, 15.05, 16.53], [9.42, 14.98, 16.61], [14.8, 15.01, 16.63], [10.8, 13.17, 17.04], [8.08, 7.19, 17.16], [12.13, 11.42, 17.71], [14.77, 11.42, 17.72], [9.42, 11.43, 17.75], [6.71, 11.42, 17.78], [10.78, 9.64, 18.37], [13.4, 15.66, 18.39], [9.44, 13.82, 18.88], [9.43, 7.84, 18.92], [12.09, 13.82, 18.88], [14.79, 13.84, 18.88], [13.45, 12.05, 19.51], [8.08, 12.07, 19.55], [6.72, 10.29, 20.14], [12.1, 16.29, 20.16], [9.43, 10.27, 20.16], [12.1, 10.26, 20.17], [8.06, 8.47, 20.67], [10.76, 14.44, 20.66], [14.78, 12.69, 21.3], [12.12, 12.67, 21.31], [6.73, 12.73, 21.34], [9.39, 12.71, 21.38], [13.46, 16.96, 21.92], [10.76, 10.92, 21.96], [6.7, 9.12, 22.43], [12.13, 15.09, 22.43], [9.39, 9.1, 22.52], [12.12, 9.07, 22.52], [13.45, 13.31, 23.11], [8.04, 13.35, 23.14], [8.04, 7.62, 13.02]], "top_of_the_easiest_route_A": [[2.7, 5.97, 0.09], [1.38, 4.05, 0.1], [4.01, 4.06, 0.12], [-1.51, 4.12, 0.16], [4.1, 9.95, 0.28], [7.93, 6.08, 0.41], [1.2, 1.73, 1.26], [6.46, 7.84, 1.29], [1.62, 7.74, 1.3], [4.0, 7.81, 1.36], [-0.06, 3.63, 1.92], [2.58, 9.78, 1.99], [3.99, 5.5, 23.76], [6.82, 5.53, 23.78], [1.36, 5.6, 23.8], [-1.44, 5.64, 23.81], [2.78, 9.78, 24.13], [-0.1, 3.77, 24.14], [6.92, 7.82, 24.72], [3.88, 7.79, 24.83], [2.76, 2.06, 25.24], [10.78, 11.99, 0.09], [9.46, 10.07, 0.1], [12.09, 10.08, 0.12], [6.57, 10.14, 0.16], [12.18, 15.97, 0.28], [16.01, 12.1, 0.41], [9.27, 7.75, 1.26], [14.54, 13.86, 1.29], [9.7, 13.76, 1.3], [12.08, 13.83, 1.36], [8.02, 9.65, 1.92], [10.65, 15.8, 1.99], [12.07, 11.52, 23.76], [14.9, 11.56, 23.78], [9.44, 11.62, 23.8], [6.64, 11.66, 23.81], [10.86, 15.8, 24.13], [7.97, 9.79, 24.14], [15.0, 13.84, 24.72], [11.96, 13.81, 24.83], [10.84, 8.08, 25.24], [3.98, 5.64, 2.28], [1.36, 5.45, 2.31], [-1.4, 5.47, 2.35], [6.72, 5.47, 2.41], [0.0, 7.23, 3.01], [5.45, 7.24, 3.21], [4.01, 9.01, 3.59], [1.34, 3.01, 3.65], [3.99, 3.03, 3.67], [-1.32, 3.02, 3.73], [2.66, 4.87, 4.15], [5.4, 10.85, 4.18], [1.32, 6.63, 4.81], [-1.32, 6.6, 4.82], [4.03, 6.61, 4.87], [6.76, 6.59, 4.88], [2.67, 8.41, 5.48], [0.05, 2.38, 5.51], [4.03, 4.22, 5.97], [4.05, 10.21, 5.99], [1.36, 4.22, 6.0], [-1.33, 4.2, 6.0], [0.01, 5.98, 6.62], [5.4, 5.98, 6.66], [6.77, 7.76, 7.28], [1.35, 1.76, 7.29], [4.05, 7.79, 7.26], [1.35, 7.76, 7.25], [5.41, 9.59, 7.78], [2.71, 3.59, 7.76], [-1.3, 5.33, 8.46], [1.36, 5.38, 8.4], [6.76, 5.36, 8.42], [4.06, 5.36, 8.44], [-0.01, 1.11, 9.1], [2.73, 7.14, 9.06], [6.78, 8.96, 9.57], [1.34, 2.95, 9.6], [4.07, 9.0, 9.66], [1.33, 8.94, 9.51], [0.1, 4.77, 10.18], [5.43, 4.74, 10.23], [1.4, 6.54, 10.88], [-1.31, 6.39, 11.07], [4.05, 6.53, 10.88], [6.86, 6.49, 10.88], [2.79, 2.33, 11.29], [5.52, 8.23, 11.3], [-3.77, 4.22, 11.86], [1.49, 4.24, 11.98], [1.56, 10.16, 11.97], [2.79, 5.97, 12.88], [3.96, 8.08, 13.02], [1.49, 7.93, 13.09], [6.93, 7.92, 13.07], [1.51, 1.97, 13.22], [-2.54, 5.92, 13.29], [4.3, 10.4, 14.1], [-1.13, 4.26, 14.23], [3.78, 4.26, 14.3], [1.33, 4.12, 14.22], [5.47, 8.4, 14.82], [2.95, 2.21, 14.94], [1.43, 6.32, 15.19], [4.04, 6.62, 15.19], [6.82, 6.56, 15.24], [-1.33, 6.52, 15.34], [5.38, 4.81, 15.87], [-0.02, 4.79, 16.16], [1.41, 2.99, 16.5], [4.06, 9.03, 16.52], [1.38, 8.98, 16.59], [6.73, 9.0, 16.63], [2.74, 7.16, 17.03], [-0.01, 1.17, 17.08], [4.07, 5.41, 17.71], [6.71, 5.42, 17.72], [1.38, 5.43, 17.79], [-1.35, 5.43, 17.82], [2.72, 3.63, 18.39], [5.34, 9.64, 18.39], [1.37, 7.81, 18.88], [1.35, 1.82, 18.88], [4.02, 7.82, 18.88], [6.72, 7.83, 18.89], [5.37, 6.03, 19.51], [0.02, 6.08, 19.58], [-1.35, 4.28, 20.13], [4.03, 10.27, 20.15], [1.36, 4.26, 20.17], [4.04, 4.24, 20.19], [-0.02, 2.44, 20.64], [2.69, 8.43, 20.65], [6.71, 6.68, 21.3], [4.04, 6.66, 21.31], [-1.34, 6.72, 21.35], [1.32, 6.7, 21.39], [5.39, 10.94, 21.92], [2.68, 4.9, 21.96], [-1.37, 3.09, 22.41], [4.06, 9.08, 22.43], [1.31, 3.08, 22.52], [4.05, 3.04, 22.52], [5.38, 7.29, 23.11], [-0.04, 7.33, 23.14], [12.06, 11.66, 2.28], [9.44, 11.47, 2.3], [6.67, 11.49, 2.35], [14.8, 11.49, 2.42], [8.07, 13.25, 3.01], [13.54, 13.26, 3.2], [12.1, 15.04, 3.58], [9.41, 9.02, 3.65], [12.08, 9.05, 3.68], [6.75, 9.03, 3.73], [10.72, 10.89, 4.14], [13.49, 16.88, 4.18], [9.38, 12.64, 4.82], [6.74, 12.62, 4.82], [12.11, 12.63, 4.83], [14.85, 12.63, 4.88], [10.75, 14.43, 5.44], [8.12, 8.38, 5.5], [12.09, 10.24, 5.97], [12.12, 16.23, 5.96], [9.41, 10.24, 5.98], [6.73, 10.21, 6.0], [8.04, 12.0, 6.63], [13.47, 12.01, 6.61], [14.83, 13.8, 7.28], [9.44, 7.74, 7.27], [12.1, 13.78, 7.2], [9.39, 13.79, 7.19], [13.46, 15.62, 7.73], [10.74, 9.59, 7.73], [6.73, 11.39, 8.45], [9.37, 11.35, 8.41], [14.81, 11.38, 8.39], [12.08, 11.38, 8.34], [8.15, 7.11, 9.09], [10.7, 13.13, 8.96], [14.77, 15.01, 9.64], [9.45, 8.95, 9.6], [12.06, 14.96, 9.46], [9.45, 14.99, 9.52], [8.06, 10.76, 10.26], [13.36, 10.75, 10.04], [9.46, 12.52, 10.86], [6.68, 12.62, 10.94], [12.0, 12.45, 10.79], [14.81, 12.32, 10.91], [10.83, 8.36, 11.31], [13.23, 14.24, 11.19], [6.3, 10.42, 11.9], [9.49, 10.2, 11.98], [9.48, 16.22, 11.94], [10.82, 11.89, 12.81], [12.02, 13.96, 13.06], [9.6, 13.94, 13.08], [14.67, 13.58, 12.95], [9.38, 8.04, 13.15], [4.0, 10.13, 11.88], [12.21, 16.26, 14.2], [6.92, 10.24, 14.17], [11.82, 10.27, 14.31], [9.46, 10.18, 14.26], [13.53, 14.44, 14.79], [10.89, 8.2, 14.88], [9.57, 12.32, 15.2], [12.14, 12.6, 15.26], [14.93, 12.58, 15.2], [6.75, 12.58, 15.3], [13.47, 10.8, 15.86], [8.02, 10.8, 16.1], [9.46, 9.02, 16.49], [12.14, 15.04, 16.56], [9.51, 15.03, 16.65], [14.81, 15.04, 16.59], [10.84, 13.18, 17.08], [8.08, 7.17, 17.1], [12.16, 11.4, 17.72], [14.79, 11.43, 17.7], [9.44, 11.45, 17.76], [6.71, 11.45, 17.78], [10.78, 9.64, 18.37], [13.42, 15.67, 18.38], [9.46, 13.83, 18.9], [9.43, 7.84, 18.9], [12.12, 13.83, 18.91], [14.8, 13.85, 18.88], [13.47, 12.05, 19.52], [8.08, 12.09, 19.55], [6.72, 10.3, 20.13], [12.1, 16.3, 20.15], [9.43, 10.28, 20.16], [12.11, 10.26, 20.17], [8.06, 8.47, 20.64], [10.77, 14.45, 20.67], [14.8, 12.7, 21.3], [12.12, 12.67, 21.31], [6.74, 12.74, 21.34], [9.4, 12.71, 21.38], [13.46, 16.97, 21.91], [10.76, 10.92, 21.95], [6.7, 9.12, 22.42], [12.14, 15.1, 22.44], [9.39, 9.11, 22.52], [12.12, 9.07, 22.52], [13.46, 13.31, 23.11], [8.04, 13.35, 23.14], [-0.6, 2.76, 12.24]]}, "notes_on_the_results": {"doubts": ["For F as an interstitial, at the boundary: its lowest form also has Ni and Si of the clean cell over 0.7 Å from any site, as when the guest pushes an atom aside or takes its place. Its routes don't pass that form, so its barriers assume equilibrium between the forms, and leaving it may take more."]}, "run_times": ["search for forms and paths on the learned potential PET-MAD, 2 runs (253 atoms): 4 to 17,566 s each on 16 vCPUs (Intel Xeon).", "r²SCAN relaxations of forms, paths and saddles in the DFT code, 17 runs (253 atoms): 12 to 181 s each on one H100.", "force constants on the learned potential PET-MAD, from which DFT's optimiser starts, 11 runs (253 atoms): 94 to 503 s each on 8 vCPUs (AMD EPYC, Intel Xeon).", "search for forms and paths on the learned potential PET-MAD, 22 runs (97 to 253 atoms): 3 to 3,868 s each on 8 vCPUs (AMD EPYC, Intel Xeon).", "r²SCAN single point, with a search for lower electronic states, in the DFT code, 13 runs (252 to 253 atoms): 67 to 84 s each on one H100.", "PBEsol stresses of the perfect crystal, for its lattice, in the DFT code (3 atoms): 6 s on 16 vCPUs (AMD EPYC).", "PBEsol single point, with a search for lower electronic states, in the DFT code, 3 runs (252 to 253 atoms): 35 to 41 s each on one H100.", "RPBE stresses of the perfect crystal, for its lattice, in the DFT code (3 atoms): 6 s on 16 vCPUs (AMD EPYC).", "RPBE single point, with a search for lower electronic states, in the DFT code, 3 runs (252 to 253 atoms): 40 to 45 s each on one H100.", "r²SCAN relaxations of forms, paths and saddles in the DFT code, 9 runs (97 atoms): 71 to 2,772 s each on 8 vCPUs (AMD EPYC 9755, Intel Xeon).", "r²SCAN single point, with a search for lower electronic states, in the DFT code, 4 runs (96 to 97 atoms): 545 to 783 s each on 8 vCPUs (AMD EPYC 9755, Intel Xeon).", "PBEsol single point, with a search for lower electronic states, in the DFT code, 3 runs (96 to 97 atoms): 253 to 388 s each on 8 vCPUs (AMD EPYC, AMD EPYC 9755, Intel Xeon).", "RPBE single point, with a search for lower electronic states, in the DFT code, 3 runs (96 to 97 atoms): 268 to 414 s each on 8 vCPUs (AMD EPYC, Intel Xeon)."]}